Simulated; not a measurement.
{"material": "A monolayer of NbOClBr (Cl above, Br below), of NbOI₂'s type, with 180° walls", "series": ["180° walls in monolayers of NbOI₂'s type, with Nb, Cl and X (Cl above, X below): the element X changes"], "method": "Plane-wave PAW DFT in VASP, with static nuclei and no spin or spin–orbit coupling, for a free-standing layer. The layer's type of structure is assumed, and it may never have been made in that form. Stripes of the two polarities, with two uncharged walls along the first lattice vector, are relaxed in r²SCAN+rVV10, PBEsol and LDA, each on its own uniform layer's lattice, at 500 eV and 7×2 k-points in the wider cell. The starts aren't shaken, so a wall may be at a minimum or at the top of its barrier to motion, and no reconstruction was searched for. The FFT grids are set by hand, so that compared runs share them, and VASP warns wherever one is under its accurate size.", "definitions": "The layer has metal–oxygen chains along x, which halogens bridge along y, in a rectangular cell of 8 atoms. Its polar shift is the metals' along x, from midway between their oxygens. The pairing is the difference between the long and short metal–metal distances along y. A wall's energy is half the stripes' over the uniform layer's in the same cell, per length, and is negative if stripes are preferred. It's a lone wall's only where the stripes reach nearly the whole uniform shift. Its width is twice the uniform shift over the steepest gradient between rows, and so can't be much under their spacing.", "known_errors": ["These walls weren't checked against measurements. Their energy follows the depth of the polar well, which differs widely between the methods."], "walls that start within a pair of chains, in a period of 2 cells": {"energy_of_a_wall_meV_per_A": {"r²SCAN+rVV10": 0.91, "PBEsol": 0.73, "LDA": 0.1}, "share_of_the_uniform_shift_that_the_stripes_reach": {"r²SCAN+rVV10": 0.96, "PBEsol": 0.96, "LDA": 0.62}, "r²SCAN+rVV10": {"distance_between_walls_A": 6.8, "polar_shift_of_each_row_A": [-0.109, 0.109, 0.109, -0.109], "polar_shift_with_no_walls_A": 0.113}}, "walls that start within a pair of chains, in a period of 4 cells": {"energy_of_a_wall_meV_per_A": {"r²SCAN+rVV10": 0.93, "PBEsol": 0.73, "LDA": 0.1}, "width_A": {"r²SCAN+rVV10": 3.1, "PBEsol": 3.1, "LDA": 4.1}, "share_of_the_uniform_shift_that_the_stripes_reach": {"r²SCAN+rVV10": 1.0, "PBEsol": 1.0, "LDA": 0.94}, "r²SCAN+rVV10": {"distance_between_walls_A": 13.7, "polar_shift_of_each_row_A": [-0.109, 0.109, 0.113, 0.113, 0.109, -0.109, -0.113, -0.113], "polar_shift_with_no_walls_A": 0.113}}, "walls that start between two pairs of chains, in a period of 2 cells": {"energy_of_a_wall_meV_per_A": {"r²SCAN+rVV10": 0.13, "PBEsol": 0.25, "LDA": 0.02}, "share_of_the_uniform_shift_that_the_stripes_reach": {"r²SCAN+rVV10": 0.99, "PBEsol": 0.99, "LDA": 0.92}, "r²SCAN+rVV10": {"distance_between_walls_A": 6.8, "polar_shift_of_each_row_A": [-0.113, -0.113, 0.113, 0.113], "polar_shift_with_no_walls_A": 0.113}}, "walls that start between two pairs of chains, in a period of 4 cells": {"energy_of_a_wall_meV_per_A": {"r²SCAN+rVV10": 0.15, "PBEsol": 0.25, "LDA": 0.02}, "width_A": {"r²SCAN+rVV10": 3.9, "PBEsol": 3.9, "LDA": 4.1}, "share_of_the_uniform_shift_that_the_stripes_reach": {"r²SCAN+rVV10": 1.0, "PBEsol": 1.0, "LDA": 1.0}, "r²SCAN+rVV10": {"distance_between_walls_A": 13.7, "polar_shift_of_each_row_A": [-0.113, -0.112, 0.112, 0.113, 0.113, 0.112, -0.112, -0.113], "polar_shift_with_no_walls_A": 0.113}}, "lower_wall_in_the_wider_stripes": {"r²SCAN+rVV10": "between two pairs of chains", "PBEsol": "between two pairs of chains", "LDA": "between two pairs of chains"}, "methods_agree_on_its_energy's_sign": "too small to tell in some", "r²SCAN+rVV10_structure_of_the_wider_stripes_with_walls_between_two_pairs_of_chains": {"cell_A": [[3.8671, 0.0, 0.0], [0.0, 27.3883, 0.0], [0.0, 0.0, 19.0]], "fractional_positions": {"Nb": "0.9725 0.9459 0.5041; 0.9734 0.0541 0.5041; 0.0520 0.1959 0.5041; 0.0529 0.3041 0.5041; 0.0529 0.4459 0.5041; 0.0520 0.5541 0.5041; 0.9734 0.6959 0.5041; 0.9725 0.8041 0.5041", "O": "0.5018 0.9440 0.5043; 0.5024 0.0560 0.5042; 0.5230 0.1940 0.5042; 0.5237 0.3060 0.5043; 0.5237 0.4440 0.5043; 0.5230 0.5560 0.5042; 0.5024 0.6940 0.5042; 0.5018 0.8060 0.5043", "Cl": "0.0073 0.0000 0.6066; 0.0127 0.1250 0.5904; 0.0181 0.2500 0.6066; 0.0135 0.3750 0.5904; 0.0181 0.5000 0.6066; 0.0127 0.6250 0.5904; 0.0073 0.7500 0.6066; 0.0120 0.8750 0.5904", "Br": "0.0048 0.0000 0.3934; 0.0127 0.1250 0.4084; 0.0207 0.2500 0.3934; 0.0121 0.3750 0.4084; 0.0207 0.5000 0.3934; 0.0127 0.6250 0.4084; 0.0048 0.7500 0.3934; 0.0134 0.8750 0.4084"}}, "run_times": ["r²SCAN+rVV10 relaxation in VASP, 3 runs (8 atoms): 486 to 1,710 s each on 16 vCPUs (AMD EPYC, Intel Xeon).", "r²SCAN+rVV10 relaxation in VASP, 8 runs (8 to 32 atoms): 346 to 2,569 s each on 32 vCPUs (AMD EPYC, Intel Xeon).", "PBEsol relaxation in VASP, 6 runs (8 to 16 atoms): 308 to 957 s each on 16 vCPUs (AMD EPYC).", "PBEsol relaxation in VASP, 3 runs (32 atoms): 655 to 1,912 s each on 32 vCPUs (AMD EPYC).", "LDA relaxation in VASP, 7 runs (8 to 16 atoms): 183 to 1,881 s each on 16 vCPUs (AMD EPYC).", "LDA relaxation in VASP, 3 runs (32 atoms): 630 to 2,923 s each on 32 vCPUs (AMD EPYC)."]}